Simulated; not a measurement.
{"material": "amorphous Si₇₈Sr₂₂ oxide", "family": "silicate, aluminate and oxynitride glasses", "design": {"Al": 0, "Mg": 0, "Sr": 22, "La": 0, "Y": 0, "Sc": 0, "Ta": 0, "Ti": 0, "nitrogen": 0}, "nominal_atomic_percent": {"Si": 28.06, "Sr": 7.91, "O": 64.03}, "method": "One small cell of this glass, which a learned potential quenched from the melt. r²SCAN in the DFT code relaxed the atoms without spin, in a cell whose volume the potential had set, and HSE06 was run on the result. A gap lies between a cell's highest filled and lowest empty levels at Γ, so tail and defect states count. The formation energy is from the elements' crystals and O₂ and N₂ molecules, with no correction. The quench is many orders of magnitude faster than any real melt's, and the glass has no hydrogen or pores, so a deposited film may be denser or lighter. This composition may crystallise or unmix when it is really melted.", "check_against_measurements": "None of these values has been checked against measurements.", "atoms_in_the_cell": {"O": 51, "Si": 22, "Sr": 7}, "shows_crystalline_order": false, "formation_energy_ev_per_atom": -3.022, "r2scan_gap_ev": 4.645, "hse06_gap_ev": 5.692, "relaxation": {"converged": true, "steps": 8, "energy_change_ev": -0.123, "largest_force_left_ev_per_angstrom": 0.034}, "structure_from_the_learned_potential": {"cubic_cell_side_angstrom": 10.699, "positions_angstrom": {"O": [[2.024, 10.334, 6.763], [6.54, 1.635, 5.363], [8.345, 2.818, 3.865], [4.235, 10.429, 9.498], [0.992, 2.796, 1.714], [3.99, 5.025, 8.193], [10.644, 3.963, 8.111], [2.912, 6.259, 5.539], [8.111, 8.093, 1.865], [3.854, 4.323, 1.037], [3.635, 6.926, 10.134], [10.233, 8.637, 4.225], [7.865, 8.704, 5.491], [0.642, 0.42, 2.573], [5.986, 6.635, 8.865], [9.923, 8.914, 0.008], [8.569, 4.13, 6.366], [7.443, 6.378, 4.199], [5.495, 7.29, 5.585], [6.645, 10.04, 0.973], [3.178, 9.199, 0.872], [7.01, 1.468, 10.532], [3.371, 8.812, 5.245], [0.486, 1.701, 6.907], [6.775, 0.92, 2.816], [5.837, 2.742, 1.501], [10.174, 6.587, 1.33], [8.056, 7.108, 10.261], [6.414, 4.904, 0.071], [10.045, 10.038, 6.45], [3.774, 4.034, 4.425], [0.393, 10.364, 8.768], [6.591, 0.84, 7.938], [4.852, 3.053, 9.682], [8.561, 2.496, 8.569], [3.921, 7.58, 7.589], [6.193, 8.706, 3.45], [4.588, 0.681, 1.259], [4.616, 0.14, 6.429], [4.92, 2.752, 7.111], [8.755, 0.292, 4.477], [2.936, 7.048, 2.073], [8.232, 5.028, 8.824], [8.523, 10.58, 9.22], [1.259, 4.985, 3.769], [2.869, 0.541, 4.374], [1.608, 3.897, 6.01], [2.191, 0.855, 0.382], [2.476, 2.919, 8.294], [5.463, 7.783, 1.073], [10.271, 0.914, 0.204]], "Si": [[3.915, 7.451, 5.95], [7.186, 5.844, 9.709], [7.618, 1.416, 4.079], [6.224, 1.054, 1.258], [9.251, 9.542, 5.103], [0.559, 0.071, 7.224], [1.145, 3.149, 7.372], [3.551, 10.662, 0.189], [4.035, 3.402, 8.349], [0.824, 1.26, 1.223], [9.981, 10.343, 9.941], [6.784, 7.754, 4.662], [7.679, 1.293, 9.098], [5.225, 3.798, 0.426], [8.99, 3.928, 7.877], [6.593, 8.695, 1.874], [2.449, 4.815, 4.868], [3.23, 10.412, 5.681], [3.816, 7.676, 0.914], [5.651, 1.338, 6.7], [4.34, 6.501, 8.732], [9.158, 7.629, 0.683]], "Sr": [[1.618, 5.17, 1.296], [9.775, 6.306, 3.754], [6.205, 9.255, 9.166], [3.492, 2.371, 2.71], [1.768, 9.112, 3.15], [6.566, 4.275, 5.004], [0.024, 2.316, 4.152]]}}, "structure_relaxed_by_dft": {"cubic_cell_side_angstrom": 10.699, "positions_angstrom": {"O": [[2.011, 10.295, 6.786], [6.517, 1.65, 5.354], [8.363, 2.781, 3.873], [4.239, 10.411, 9.461], [1.021, 2.729, 1.721], [4.039, 5.03, 8.188], [10.643, 3.971, 8.124], [2.903, 6.282, 5.514], [8.102, 8.142, 1.884], [3.844, 4.311, 1.057], [3.707, 6.954, 10.11], [10.196, 8.594, 4.284], [7.824, 8.719, 5.548], [0.626, 0.319, 2.493], [6.04, 6.646, 8.834], [9.895, 8.938, 0.025], [8.566, 4.218, 6.391], [7.474, 6.419, 4.203], [5.483, 7.275, 5.548], [6.604, 10.055, 0.966], [3.234, 9.206, 0.887], [6.983, 1.465, 10.496], [3.375, 8.824, 5.238], [0.532, 1.708, 6.951], [6.72, 0.923, 2.819], [5.869, 2.775, 1.501], [10.191, 6.638, 1.382], [8.08, 7.096, 10.301], [6.364, 4.956, 0.082], [10.028, 10.113, 6.421], [3.847, 4.044, 4.491], [0.38, 10.333, 8.776], [6.575, 0.837, 7.916], [4.863, 3.064, 9.696], [8.543, 2.487, 8.504], [3.954, 7.574, 7.574], [6.192, 8.733, 3.462], [4.564, 0.747, 1.198], [4.58, 0.164, 6.391], [4.896, 2.744, 7.114], [8.705, 0.242, 4.422], [2.932, 7.014, 2.018], [8.248, 5.004, 8.882], [8.514, 10.585, 9.194], [1.318, 4.922, 3.778], [2.763, 0.547, 4.392], [1.659, 3.914, 6.063], [2.178, 0.798, 0.316], [2.477, 2.957, 8.356], [5.479, 7.778, 1.099], [10.261, 0.935, 0.173]], "Si": [[3.914, 7.459, 5.937], [7.202, 5.852, 9.738], [7.598, 1.403, 4.074], [6.207, 1.076, 1.242], [9.212, 9.534, 5.117], [0.553, 0.078, 7.24], [1.162, 3.166, 7.402], [3.562, 10.654, 0.154], [4.046, 3.404, 8.364], [0.842, 1.213, 1.185], [9.959, 10.353, 9.942], [6.783, 7.776, 4.662], [7.667, 1.294, 9.069], [5.214, 3.818, 0.439], [8.99, 3.945, 7.879], [6.583, 8.722, 1.884], [2.495, 4.795, 4.892], [3.184, 10.417, 5.672], [3.84, 7.675, 0.913], [5.63, 1.341, 6.687], [4.394, 6.51, 8.717], [9.153, 7.655, 0.733]], "Sr": [[1.597, 5.121, 1.275], [9.807, 6.242, 3.837], [6.203, 9.252, 9.19], [3.533, 2.395, 2.751], [1.726, 9.034, 3.101], [6.558, 4.322, 4.997], [0.057, 2.181, 4.061]]}}, "run_times": ["a learned potential's quench at 7 K/ps in LAMMPS, 4 melts to a run, 4 runs (398 to 400 atoms): 2,778 to 3,917 s each on 4 vCPUs (AMD EPYC).", "a learned potential's quench of 6 small cells in LAMMPS (78 atoms): 212 s on 4 vCPUs (AMD EPYC).", "r²SCAN relaxation, 6 runs (78 to 81 atoms): 44 to 106 s each on 16 vCPUs (Intel Xeon).", "r²SCAN single point, 6 runs (78 to 81 atoms): 8 to 13 s each on 16 vCPUs (Intel Xeon).", "HSE06 single point, 6 runs (78 to 81 atoms): 23 to 31 s each on 16 vCPUs (Intel Xeon)."]}